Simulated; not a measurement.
{"formula": "Mn5S8", "space_group": "C2/m", "property": "band gap", "method": {"name": "HSE06, without phonons or spin–orbit coupling", "program": "dft", "known_error": "In our tests HSE06 and r²SCAN disagreed on which magnets are half-metals, as on Co₂MnSi and Co₂FeSi, and we have no test of one spin's gap against measurement."}, "notes": ["HSE06 exaggerates a metal's splitting of the spins, and can make a half-metal of one that really has no such gap, or no moments.", "The calculation keeps the crystal's symmetry, so it could miss a gap that needs orbitals or charges to order, or atoms to pair.", "The remaining notes are on the crystal's structure and ground state.", "Without a U, r²SCAN can turn an insulating sulfide or selenide with moments into a metal, as r²SCAN did GaV₄S₈ in our tests, though most such metals had no gap in HSE06 either.", "r²SCAN can give a metal moments that are too large, or that the real one lacks, and can choose the wrong order.", "r²SCAN's large moments on Mn made several metals' volumes over 5% too large in our tests."], "caution": "The crystal's structure or ground state is in some doubt; see the notes after the results.", "structure": {"cell": {"a": 11.67, "b": 6.833, "c": 8.231, "beta": 133.47}, "sites": [["Mn", "2a", 0, 0, 0], ["Mn", "4h", 0, 0.2577, 0.5], ["Mn", "4i", 0.2613, 0, 0.008], ["S", "4i", 0.0192, 0, 0.3225], ["S", "4i", 0.4707, 0, 0.6709], ["S", "8j", 0.2155, 0.2463, 0.1658]], "relaxed_in": "r²SCAN", "starting_structure": "a guess, made by putting other elements into another crystal's structure, and relaxing or resizing it with learned potentials"}, "values": {"band_gap_eV": 0.0, "gap_of_one_spin_eV": 1.76}, "ground_state": {"method": "r²SCAN", "program": "dft", "energy_above_hull_meV_per_atom": 36, "band_gap_eV": 0.0, "magnetic_order": "ferrimagnetic", "kind_of_order_is_decided_in_this_method": false}, "notes_on_the_results": {"notes": ["It is a half-metal in HSE06: the minority spin has a gap of 1.76 eV, with the Fermi level about 0.4 eV above the gap's lower edge.", "In r²SCAN it is a half-metal too.", "The remaining notes are on the crystal's structure and ground state.", "The magnetic order is undecided, since the lowest states are too close to rank with confidence.", "Against the structure on which the magnetic orders were first compared, the lowest one's relaxation strains the crystal by up to 1.6% and shifts atoms by up to 0.07 Å."]}, "run_times": {"this_property": ["HSE06 single point with band energies, 2 runs (13 atoms, 4×4×4 k-mesh, bands at 6 k-points, spin-polarised): 67 to 73 s each on 16 vCPUs (AMD EPYC).", "PBEsol+U single point, 6 runs (13 atoms, 16 k-points, spin-polarised): 8 to 14 s each on 4 vCPUs (AMD EPYC), summing to 66 s.", "PBEsol+U search for the lowest filling of the orbitals (13 atoms, 16 k-points, spin-polarised, light settings): 15 s on 4 vCPUs (AMD EPYC).", "Together these used 43 vCPU-minutes."]}}